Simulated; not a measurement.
{"formula": "MnHf3Se6", "space_group": "R-3", "property": "altermagnetism and spin splitting", "method": {"name": "r²SCAN", "program": "dft", "known_error": "Its classing of a given order agreed with a second analysis for all 137 antiferromagnets in our tests, so it is as sure as the calculated order and structure."}, "notes": ["The values leave out spin–orbit coupling.", "The remaining notes are on the crystal's structure and ground state.", "Without a U, r²SCAN can turn an insulating sulfide or selenide with moments into a metal, as r²SCAN did GaV₄S₈ in our tests, though most such metals had no gap in HSE06 either.", "r²SCAN can give a metal moments that are too large, or that the real one lacks, and can choose the wrong order."], "values": {"is_altermagnet": false, "largest_spin_moment_within_a_sphere_μB": 4.13}, "structure": {"cell": {"a": 6.474, "c": 18.951}, "sites": [["Mn", "3a", 0, 0, 0], ["Hf", "3b", 0, 0, 0.5], ["Hf", "6c", 0, 0, 0.1664], ["Se", "18f", -0.0007, 0.3357, 0.9179]], "relaxed_in": "r²SCAN", "starting_structure": "a guess, made by putting other elements into a known structure and scaling its cell"}, "ground_state": {"method": "r²SCAN", "program": "dft", "energy_above_hull_meV_per_atom": 8, "magnetic_order": "antiferromagnetic"}, "notes_on_the_results": {"notes": ["In the calculated order, spins are opposed in 2/3 of the Mn–Mn pairs at 6.47 Å and in 1/3 at 7.34 Å. The real crystal's pattern can be another.", "It isn't an altermagnet, since a translation takes one spin's atoms to the other's, which makes the two spins' bands the same at every k-point. None of the orders that were searched is one."]}}